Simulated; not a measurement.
{"formula": "HfNi4Zn8", "space_group": "I4/mmm", "property": "plasma frequency and Fermi velocity", "method": {"name": "r²SCAN", "program": "The DFT code and BoltzTraP2 26.3.1", "known_error": "In our tests on 28 metals, its plasma frequencies missed the measured ones by 13% in the median and were mostly too high, most of all in the magnets Fe and FeSn, at 1.7 and 2.6 times the measured."}, "notes": ["BoltzTraP2 interpolated the bands from 2055 irreducible k-points. The sums over the Fermi surface are at 300 K, without spin–orbit coupling. The plasma frequency is Drude's, unscreened. All electrons are taken to have one mean free path λ, which isn't calculated. Correlations that make electrons heavier are left out."], "values": {"plasma_frequency_eV": 4.33, "rms_fermi_velocity_1e5_m_per_s": 4.33, "resistivity_times_mean_free_path_1e-16_ohm_m2": 12.2, "lowest_plasma_frequency_eV": 3.72, "highest_plasma_frequency_eV": 4.6, "resistivity_times_mean_free_path_along_best_axis_1e-16_ohm_m2": 11.1, "resistivity_times_mean_free_path_along_worst_axis_1e-16_ohm_m2": 15.4}, "structure": {"cell": {"a": 8.326, "c": 4.95}, "sites": [["Hf", "2a", 0, 0, 0], ["Ni", "8f", 0.25, 0.25, 0.25], ["Zn", "8i", 0.3401, 0, 0], ["Zn", "8j", 0.2828, 0.5, 0]], "relaxed_in": "r²SCAN", "starting_structure": "a guess, made by putting other elements into a known structure and scaling its cell"}, "ground_state": {"method": "r²SCAN", "program": "dft", "energy_above_hull_meV_per_atom": 26, "magnetic_order": "none"}, "notes_on_the_results": {"notes": ["The plasma frequency is 4.60 eV in the ab plane and 3.72 along c, with a root mean square of 4.33. On their own k-mesh, these sums have 0.51 states per eV and atom at the Fermi level.", "The resistivity times λ is 11.1 × 10⁻¹⁶ Ω m² in the ab plane and 15.4 along c, with a harmonic mean of 12.2."]}, "run_times": {"this_property": ["r²SCAN single point with band energies (13 atoms, 256 k-points, bands at 60 k-points): 47 s on 4 vCPUs (Intel Xeon).", "r²SCAN single point with band energies, 9 runs (13 atoms, 256 k-points): from 10 s (bands at 120 k-points) to 38 s (bands at 320 k-points) on 16 vCPUs, summing to 3.6 min.", "BoltzTraP2, band interpolation and Boltzmann transport, 5 runs (13 atoms, 6 bands): from 3 s (60 irreducible k-points) to 43 s (2,055 irreducible k-points) on 4 vCPUs (Intel Xeon), summing to 63 s.", "Together these used 66 vCPU-minutes."]}}